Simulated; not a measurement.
{"material": "Fm-3m Pb(110) on Cc Cu₂SiS₃(010)", "family": "metals on semiconductors and insulators", "design": {"substrate": "Cu2SiS3", "film": "Pb", "fit": 1}, "method": "One abrupt interface between two stoichiometric slabs in vacuum, at 0 K, with the film strained to the substrate. Indices are on the axes of each space group's standard setting. Each crystal was relaxed beforehand in r²SCAN+rVV10 in VASP. The learned potential PET-MAD ranked its faces and endings, and with D3 chose the arrangement, and but for magnetic metals and some other magnets set the film's thinning and inner displacements and each slab's far face, which DFT holds as they are. r²SCAN+rVV10 in our DFT code (PAW, 480 eV, dipole correction) relaxed up to 6 Å on each side of the interface, and the same atoms of each slab alone, for up to three pairs of endings. The values are those of the pair with the highest work of separation less the cost of its two cuts, which is the potential's less what the bare slabs gain in DFT. Band edges are those of the unstrained bulk crystals in HSE06, plus any spin–orbit shift from r²SCAN in VASP, lined up by the atoms' potentials in each slab's middle, and followed to the interface along any field there.", "check_against_measurements": {"summary": "The barriers were compared with published measurements on 249 pairs, whatever face was measured and with a pair's two barriers related by its measured gap, and were 0.45 eV off for electrons and 0.53 for holes (root mean square), with the largest misses on wide gaps. Their differences between two substrates under one metal beat predicting none, though for electrons only narrowly without the gaps of over 5 eV, but those between two metals on one substrate didn't: they were 0.44 eV off against 0.38, though 70% of those measured at 0.2 eV or more had the right sign. The works were compared with those of 62 pairs, mostly from liquid drops on ceramics or glass and then raised by 28% (the median by which the solid metals' calculated surface energies exceed their liquids' measured surface tensions), and were 0.76 J/m² too high on average, most of all on nitrides, SiC and diamond, and their differences were worse than predicting none (1.04 against 0.54 J/m²). The dipole is unchecked. Where two metals' barriers were calculated to differ by 0.65 eV or more, the measured difference was typically a third of that, so a ranking of metals is the calculation's, and may not hold in real contacts. The 25 electron barriers that were calculated at 0.6 eV or less, with 1.5 eV or more for holes, were 0.5 eV too low on average. About a fifth of the library was added after this comparison: most of its magnets, ordered alloys and semimetals, every crystal of over 24 atoms, and those with Pr, Nd or a noble gas. Eleven electron barriers with those metals, seven of them Cr's, were then 0.77 eV off, or 0.43 without Cr on BN, which was 2.2 eV too low. Three more were stopped unfinished.", "properties": {"electron barrier": {"bar": "missed, with an error in a change of substrate of 0.63 eV, against a bar of 0.40 and 1.31 for predicting no change", "least_change_taken_as_resolved": "0.65 eV"}, "hole barrier": {"bar": "missed, with an error in a change of substrate of 0.80 eV, against a bar of 0.40 and 1.71 for predicting no change", "least_change_taken_as_resolved": "0.8 eV"}}, "failed": {"a barrier's change between two metals on one substrate": "an error of 0.44 eV, against a bar of 0.40 and 0.38 for predicting no change", "work of separation": "an error in a change of 1.04 J/m², against a bar of 0.45 and 0.54 for predicting no change"}}, "known_limit": "Against measurements of liquid metals on crystals with a gap, this method's works of separation did worse than predicting no change. They are those of ideal, clean faces, and can be many times the measured ones, above all on diamond, SiC and nitrides. Our DFT code often warns that a k-mesh, which is shifted off Γ, lacks the crystal's symmetry. For 107 bulk crystals with that warning, the HSE06 gaps were within 0.1 eV of VASP's. Its effect on the slabs is untested.", "warnings": ["Nothing tests how far the two crystals would react in time, or whether this interface could be grown. Other faces, endings or oxygen contents can give very different values."], "substrate": {"formula": "Cu2SiS3", "space_group": "Cc", "lattice_lengths_A": [6.284, 11.067, 6.266], "face": "(010)", "cells_in_the_ending": 1, "outer_planes_before_relaxing": "CuSiS₂, Cu₂S₂ at 1.9 Å", "on_the_relaxed_bare_face": "each element's outermost atom lies at a depth of 0.0 Å for S, 0.9 Å for Cu and 0.9 Å for Si", "hse06_gap_eV": 2.51, "r2scan_rvv10_gap_without_spin_orbit_coupling_eV": 1.66, "spin_orbit_coupling_included": true, "bare_ionisation_energy_eV": 6.07, "bare_electron_affinity_eV": 3.56}, "film": {"formula": "Pb", "space_group": "Fm-3m", "lattice_lengths_A": [4.963, 4.963, 4.963], "face": "(110)", "cells_in_the_ending": 1, "outer_planes_before_relaxing": "Pb, Pb at 1.8 Å", "note": "The lattice lengths are the unstrained crystal's, and the bare levels the strained film's.", "bare_work_function_eV": 3.93}, "fit": "2 cells of Pb(110) on 1 of Cu₂SiS₃(010), with [1-12] along [001], in 37.4 Å² and 62 atoms; the film is strained by +4.7% and +2.5% in the plane and −3.6% along its normal", "values": {"electron_barrier_eV": 1.64, "hole_barrier_eV": 0.87, "work_of_separation_J_per_m2": 0.69, "shortest_distance_across_A": 2.73, "interface_dipole_eV": -1.27}, "standard_errors": {}, "definitions": {"electron_barrier_eV": "The substrate's conduction edge less the Fermi level.", "hole_barrier_eV": "The Fermi level less the substrate's valence edge.", "work_of_separation_J_per_m2": "The energy to part the interface into two relaxed slabs, with the film still strained.", "shortest_distance_across_A": "The shortest distance between an atom of the substrate and one of the film.", "interface_dipole_eV": "How far joining raises the film's levels against the substrate's, from where a common vacuum level puts them."}, "search": ["the learned potential PET-MAD, with D3's dispersion, relaxed 32 placings, and has a work of separation of 0.72 J/m² for this one", "Cu₂SiS₃ ends, before relaxing and in one cell of its face, in CuSiS₂, Cu₂S₂ at 1.9 Å"], "other_endings": [], "bonding": "shortest distance across 2.73 Å (Pb–Si, the film's atom first); contacts within 1.17 times their covalent radii and 0.7 Å of both atoms' shortest: Pb–Si 2.7 per nm² at 2.73 Å, Pb–Cu 2.7 per nm² at 2.96 Å", "structure": {"cell_A": [[6.266, 0.0, 0.0], [-1.976, 5.966, 0.0], [0.0, 0.0, 46.08]], "symbols": "S S Si Cu S Cu Cu S Cu Si S S S S Si Cu S Cu Cu S Cu Si S S S S Si Cu S Cu Cu S Cu Si S S S S Si Cu S Cu Cu S Cu Si S S Pb Pb Pb Pb Pb Pb Pb Pb Pb Pb Pb Pb Pb Pb", "substrate_atoms": 48, "positions_from_the_learned_potential_A": [[0.13, 2.33, 6.76], [2.09, 5.19, 6.9], [1.75, 3.28, 7.61], [5.87, 0.33, 7.64], [3.19, 2.32, 8.78], [-0.79, 2.97, 8.75], [1.22, 5.96, 8.87], [-0.97, 5.27, 9.05], [2.16, 2.99, 10.69], [0.1, 0.13, 10.74], [0.01, 2.23, 10.77], [2.29, 5.31, 10.84], [-0.84, 5.3, 12.53], [3.13, 2.23, 12.63], [3.22, 0.14, 12.63], [-0.99, 2.99, 12.66], [2.13, 5.27, 14.34], [6.25, 0.01, 14.4], [2.13, 3.0, 14.52], [-0.01, 2.29, 14.58], [3.13, 0.01, 16.26], [-0.9, 3.12, 16.29], [-0.99, 5.22, 16.29], [3.28, 2.32, 16.39], [0.14, 2.32, 18.07], [2.14, 5.22, 18.16], [2.23, 3.12, 18.16], [0.0, 0.01, 18.2], [3.12, 2.29, 19.87], [5.27, 3.0, 19.94], [3.12, 0.01, 20.05], [-1.0, 5.27, 20.12], [2.15, 2.99, 21.79], [0.09, 0.14, 21.82], [-0.0, 2.23, 21.83], [2.29, 5.3, 21.92], [-0.85, 5.31, 23.62], [3.14, 2.23, 23.68], [3.22, 0.14, 23.71], [-0.99, 3.01, 23.71], [2.14, 5.25, 25.41], [0.02, 0.06, 25.53], [2.15, 2.93, 25.61], [-0.02, 2.32, 25.62], [2.88, 0.27, 27.02], [-0.98, 3.04, 27.37], [-1.05, 5.2, 27.44], [3.22, 2.43, 27.53], [0.32, 2.33, 39.32], [-0.67, 5.31, 37.93], [0.32, 2.34, 36.11], [-0.67, 5.31, 34.44], [0.26, 2.35, 32.84], [-0.6, 5.08, 30.92], [0.28, 2.09, 29.62], [2.46, 5.31, 39.32], [3.45, 2.33, 37.93], [2.47, 5.32, 36.11], [3.45, 2.33, 34.44], [2.51, 5.32, 32.66], [3.45, 2.37, 30.89], [2.54, 5.4, 29.29]], "relaxed_positions_A": [[0.13, 2.33, 6.76], [2.09, 5.19, 6.9], [1.75, 3.28, 7.61], [5.87, 0.33, 7.64], [3.19, 2.32, 8.78], [-0.79, 2.97, 8.75], [1.22, 5.96, 8.87], [-0.97, 5.27, 9.05], [2.16, 2.99, 10.69], [0.1, 0.13, 10.74], [0.01, 2.23, 10.77], [2.29, 5.31, 10.84], [-0.84, 5.3, 12.53], [3.13, 2.23, 12.63], [3.22, 0.14, 12.63], [-0.99, 2.99, 12.66], [2.13, 5.27, 14.34], [6.25, 0.01, 14.4], [2.13, 3.0, 14.52], [-0.01, 2.29, 14.58], [3.13, 0.01, 16.26], [-0.9, 3.12, 16.29], [-0.99, 5.22, 16.29], [3.28, 2.32, 16.39], [0.14, 2.32, 18.07], [2.14, 5.22, 18.16], [2.23, 3.12, 18.16], [0.0, 0.01, 18.2], [3.12, 2.29, 19.87], [5.27, 3.0, 19.94], [3.12, 0.01, 20.05], [-1.0, 5.27, 20.12], [2.15, 2.99, 21.79], [0.09, 0.14, 21.82], [-0.0, 2.23, 21.83], [2.29, 5.3, 21.92], [-0.86, 5.31, 23.61], [3.12, 2.23, 23.69], [3.21, 0.14, 23.7], [-1.01, 3.01, 23.7], [2.13, 5.25, 25.41], [-0.0, 0.05, 25.53], [2.14, 2.94, 25.64], [-0.03, 2.32, 25.6], [2.85, 0.28, 27.02], [-0.99, 3.03, 27.36], [-1.07, 5.19, 27.44], [3.21, 2.42, 27.55], [0.35, 2.32, 39.3], [-0.64, 5.3, 37.92], [0.36, 2.33, 36.09], [-0.63, 5.3, 34.42], [0.3, 2.35, 32.83], [-0.58, 5.07, 30.91], [0.26, 2.11, 29.6], [2.49, 5.3, 39.3], [3.49, 2.32, 37.92], [2.5, 5.31, 36.09], [3.49, 2.32, 34.42], [2.52, 5.29, 32.72], [3.46, 2.41, 30.91], [2.58, 5.42, 29.3]], "largest_force_eV_per_A": 0.035}, "run_times": ["structure search with the learned potential PET-MAD and D3 (62 atoms): 118 s on 16 vCPUs (Intel Xeon).", "r²SCAN+rVV10 potentials and edges of a bulk crystal in our DFT code (12 atoms): 11 s on 16 vCPUs (AMD EPYC).", "HSE06 band edges of a bulk crystal in our DFT code (12 atoms): 19 s on 16 vCPUs (AMD EPYC).", "r²SCAN+rVV10 relaxation of a slab in our DFT code, 3 runs (14 to 62 atoms): 41 to 167 s each on 16 vCPUs (Intel Xeon).", "r²SCAN+rVV10 single point of a slab in our DFT code, 3 runs (14 to 62 atoms): 26 to 145 s each on 16 vCPUs (Intel Xeon)."]}